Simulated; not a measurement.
{"title": "Ordered monolayers of R–NH₂ (R = 1H,1H,2H,2H-perfluorodecyl) on bare β-Mo₂N(001)", "method": "Plane-wave PAW DFT in VASP 6.6.1, at 0 K with no vibrations. rev-vdW-DF2 relaxed the structures, and r²SCAN+rVV10, optB88-vdW and BEEF-vdW are single points on those. The three vdW-DFs use VASP's recommended PAW datasets at 500 eV, and r²SCAN+rVV10 harder ones at 600 eV. The single points have real-space projectors, a dipole correction and on a metal a finer mesh of k-points than the relaxations. Smearing is Gaussian, of 0.15 eV on a metal and otherwise 0.03, and energies are extrapolated to none. At each density, rigid molecules with extended chains were packed from random starts, the learned potential PET-MAD-S with D3 relaxed and varied the best of those, and DFT relaxed the lowest few. The free molecule is the lowest of up to four conformers, with its chain extended.", "known_errors": "This kind of calculation missed our marks against measured monolayers, each of which was compared at its measured density, or else at the one with the lowest energy per molecule. For 33 layers the change of work function was off by 0.5 to 0.6 eV (69 to 87%, by the functional), mostly too negative, which is about as poor as guessing one value. Only 8 of those were measured from a clean face, and there rev-vdW-DF2 was off by 0.4 eV (56%). The tilts of 22 were off by 23° (109%), mostly too large. The thicknesses of 13 were off by 18%, and the densities of 18 by 19%, both mostly too small. The energies are unchecked. A second, harder search of 55 random layers found a packing over 0.1 eV lower for 3 of them, by up to 0.3 eV (16%). It moved their changes of work function, which depend strongly on the packing, by about 0.14 eV (12%) on average, and by up to 1.6 eV. Finer k-points moved 16 layers' energies by at most 0.02 eV (0.3% on average). The layer is a perfect crystal with at most three molecules in its cell, on a flat face. So small a cell can space the heads unevenly, which overstates a layer's crowding. A real layer has disordered chains, domains and pinholes, and may rebuild the face, as thiolates do on Cu, Ag and Au by binding adatoms. The search started from the stated form of the head, with acidic protons free to move, so another form may be lower. No barrier to forming the layer, or to its falling apart, was calculated. The energies leave out the entropy that a gas loses on binding, and any solvent, so they don't by themselves say which density forms. ", "face": {"name": "bare β-Mo₂N(001)", "made": "The slab was cut from the bulk crystal, with 4 atomic layers. The lowest 2 are held at the bulk's places. The best arrangements from annealing with the learned potential PET-MAD-S were at most 0.01 eV lower in DFT. It keeps the lattice constants of r²SCAN+rVV10, and was relaxed again in each layer's own cell.", "caveat": "In r²SCAN+rVV10 this slab is slightly lower with weak magnetic moments, which may be an artefact of the functional. The values here are with no spin.", "known_error": "The values are for the face as it was prepared, unless a doubt says otherwise. "}, "molecule": {"formula": "C₁₀H₆F₁₇N", "smiles": "NCCC(F)(F)C(F)(F)C(F)(F)C(F)(F)C(F)(F)C(F)(F)C(F)(F)C(F)(F)F", "R": "1H,1H,2H,2H-perfluorodecyl"}, "equation": "R–NH₂ → RNH₂*", "notation": "* marks what is on the face, and a negative energy is downhill from the clean face and the gas. A tilt is from the face's normal, and the thickness runs from the clean face's highest atom to each molecule's highest, both other than H, and is averaged over the cell's molecules. The change of work function is that of the vacuum level over the face, against that under the slab.", "layers": [{"molecules_per_nm²": 3.69, "area_per_molecule_Å²": 27.1, "molecules_in_the_cell": 2, "k_points": "5×7", "energy_of_the_equation_per_molecule_eV": {"rev-vdW-DF2": -1.81, "r²SCAN+rVV10": -2.12, "optB88-vdW": -2.33, "BEEF-vdW": -1.64}, "energy_per_area_in_rev-vdW-DF2_eV_per_nm²": -6.7, "work_function_of_the_clean_slab_eV": {"rev-vdW-DF2": 4.14, "r²SCAN+rVV10": 3.8, "optB88-vdW": 4.15, "BEEF-vdW": 4.06}, "tilt_of_each_tail_degrees": [26, 29], "thickness_Å": 14.0, "gauche_bonds_within_the_cell's_tails": 0, "each_molecule's_bonds_to_the_face_Å": ["N–Mo 2.30", "N–Mo 2.30"], "packings_relaxed_with_the_potential": 80, "DFT's_other_packings_above_it_eV_per_molecule": [0.04, 0.12]}, {"molecules_per_nm²": 2.77, "area_per_molecule_Å²": 36.1, "molecules_in_the_cell": 1, "k_points": "7×7", "energy_of_the_equation_per_molecule_eV": {"rev-vdW-DF2": -1.89, "r²SCAN+rVV10": -2.1, "optB88-vdW": -2.34, "BEEF-vdW": -1.76}, "energy_per_area_in_rev-vdW-DF2_eV_per_nm²": -5.2, "work_function_of_the_clean_slab_eV": {"rev-vdW-DF2": 4.13, "r²SCAN+rVV10": 3.8, "optB88-vdW": 4.15, "BEEF-vdW": 4.06}, "tilt_of_each_tail_degrees": [46], "thickness_Å": 12.2, "gauche_bonds_within_the_cell's_tails": 0, "each_molecule's_bonds_to_the_face_Å": ["N–Mo 2.29"], "packings_relaxed_with_the_potential": 66, "DFT's_other_packings_above_it_eV_per_molecule": [0.04, 0.04]}, {"molecules_per_nm²": 2.22, "area_per_molecule_Å²": 45.1, "molecules_in_the_cell": 2, "k_points": "5×5", "energy_of_the_equation_per_molecule_eV": {"rev-vdW-DF2": -2.0, "r²SCAN+rVV10": -2.28, "optB88-vdW": -2.44, "BEEF-vdW": -1.74}, "energy_per_area_in_rev-vdW-DF2_eV_per_nm²": -4.4, "work_function_of_the_clean_slab_eV": {"rev-vdW-DF2": 4.14, "r²SCAN+rVV10": 3.8, "optB88-vdW": 4.15, "BEEF-vdW": 4.06}, "tilt_of_each_tail_degrees": [58, 58], "thickness_Å": 9.9, "gauche_bonds_within_the_cell's_tails": 0, "each_molecule's_bonds_to_the_face_Å": ["N–Mo 2.31", "N–Mo 2.30"], "packings_relaxed_with_the_potential": 80, "DFT's_other_packings_above_it_eV_per_molecule": [0.01, 0.03]}], "between_the_densities": {"molecules_per_nm²_with_the_lowest_energy_per_molecule": {"rev-vdW-DF2": 2.22, "r²SCAN+rVV10": 2.22, "optB88-vdW": 2.22, "BEEF-vdW": 2.77}, "one_density_is_within_0.05_eV_of_the_lowest_in_every_method": true, "energy_of_each_added_molecule_eV": {"from 2.77 to 3.69 per nm²": {"r²SCAN+rVV10": -2.2}}, "note": "An added molecule's energy is a small difference between two layers, which magnifies their errors several times."}, "structure_of_one_layer": {"molecules_per_nm²": 3.69, "cell_Å": [[-3.004, 9.011, 0.0], [-6.007, 0.0, 0.0], [0.0, 0.0, 42.0]], "atoms_Å": ["Mo -6.01 3.00 1.00 held", "N -1.50 1.50 1.11 held", "Mo 0.00 0.00 1.22 held", "Mo -4.51 1.50 2.97 held", "N -3.00 0.00 3.09 held", "Mo -7.51 7.51 3.20 held", "Mo -0.00 -0.01 5.19", "N -4.50 7.50 5.05", "Mo -3.00 6.01 5.33", "Mo -7.51 7.50 6.98", "N -6.00 6.01 7.31", "Mo -4.49 7.54 7.14", "Mo -3.00 0.00 1.00 held", "N -7.51 7.51 1.11 held", "Mo -6.01 6.01 1.22 held", "Mo -4.51 7.51 2.97 held", "N -3.00 6.01 3.09 held", "Mo -4.51 4.51 3.20 held", "Mo -6.00 6.01 5.18", "N -1.51 4.51 5.05", "Mo -6.01 3.02 5.32", "Mo -4.51 4.50 6.99", "N -3.01 2.99 7.35", "Mo -1.50 4.47 7.14", "Mo -3.00 6.01 1.00 held", "N -4.51 4.51 1.11 held", "Mo -3.00 3.00 1.22 held", "Mo -1.50 4.51 2.97 held", "N -6.01 3.00 3.09 held", "Mo -1.50 1.50 3.20 held", "Mo -3.00 3.01 5.19", "N -4.51 1.50 5.09", "Mo -3.00 -0.01 5.32", "Mo -1.50 1.50 6.98", "N 0.02 0.01 7.36", "Mo -4.52 1.52 7.09", "N -1.26 4.21 9.41", "C -2.48 4.28 10.24", "C -2.23 4.14 11.75", "C -3.53 4.26 12.51", "F -4.36 3.20 12.20", "F -4.22 5.41 12.11", "C -3.36 4.32 14.06", "F -2.73 3.17 14.44", "F -2.52 5.37 14.34", "C -4.67 4.48 14.90", "F -5.29 5.64 14.50", "F -5.50 3.43 14.60", "C -4.49 4.56 16.46", "F -3.87 3.42 16.89", "F -3.68 5.63 16.72", "C -5.83 4.73 17.26", "F -6.65 3.68 16.93", "F -6.43 5.89 16.87", "C -5.69 4.75 18.82", "F -4.69 5.61 19.17", "F -5.36 3.50 19.26", "C -7.00 5.22 19.55", "F -7.14 6.56 19.39", "F -8.08 4.59 19.00", "C -7.02 4.92 21.09", "F -5.88 5.33 21.68", "F -8.06 5.59 21.64", "F -7.19 3.60 21.33", "H -0.81 3.28 9.47", "H -0.55 4.89 9.72", "H -3.16 3.49 9.88", "H -2.96 5.24 10.01", "H -1.77 3.17 11.99", "H -1.54 4.93 12.10", "N -4.65 7.79 9.42", "C -6.01 8.03 9.95", "C -6.03 8.34 11.45", "C -7.45 8.49 11.96", "F -8.19 7.34 11.68", "F -8.11 9.53 11.35", "C -7.47 8.70 13.51", "F -6.88 7.60 14.06", "F -6.69 9.80 13.77", "C -8.86 8.91 14.20", "F -9.44 10.05 13.72", "F -9.67 7.86 13.89", "C -8.75 9.03 15.77", "F -8.15 7.90 16.26", "F -7.96 10.11 16.04", "C -10.11 9.19 16.55", "F -10.93 8.15 16.21", "F -10.70 10.35 16.17", "C -9.92 9.19 18.11", "F -8.91 10.04 18.44", "F -9.57 7.93 18.51", "C -11.19 9.62 18.91", "F -11.38 10.95 18.74", "F -12.28 8.95 18.42", "C -11.11 9.35 20.45", "F -9.98 9.87 20.96", "F -12.18 9.94 21.04", "F -11.15 8.03 20.73", "H -4.21 7.01 9.91", "H -4.05 8.62 9.58", "H -6.62 7.14 9.72", "H -6.43 8.87 9.37", "H -5.54 7.54 12.03", "H -5.49 9.28 11.65"]}, "run_times": ["rev-vdW-DF2 relaxation of a molecule in VASP, with the learned potential PET-MAD-S choosing the steps, 2 runs (34 atoms): 573 to 950 s each on 32 vCPUs (AMD EPYC, Intel Xeon).", "single points of a molecule in VASP, in rev-vdW-DF2, optB88-vdW, BEEF-vdW (34 atoms): 1,063 s on 32 vCPUs (AMD EPYC).", "single points of a molecule in VASP, in r²SCAN+rVV10 (34 atoms): 461 s on 32 vCPUs (AMD EPYC).", "search over packings with the learned potential PET-MAD-S and D3, 2 runs (104 to 128 atoms): 540 to 600 s each on 32 vCPUs (Intel Xeon).", "rev-vdW-DF2 relaxation in VASP, with the learned potential PET-MAD-S choosing the steps, 11 runs (58 to 128 atoms): 4,310 to 24,465 s each on 32 vCPUs (AMD EPYC, Intel Xeon).", "rev-vdW-DF2 relaxation in VASP, with the learned potential PET-MAD-S choosing the steps, 4 runs (24 to 36 atoms): 1,819 to 7,109 s each on 16 vCPUs (AMD EPYC, Intel Xeon).", "single points in VASP, in rev-vdW-DF2, optB88-vdW, BEEF-vdW, 4 runs (58 to 128 atoms): 3,582 to 13,489 s each on 32 vCPUs (AMD EPYC, Intel Xeon).", "single points in VASP, in r²SCAN+rVV10, 5 runs (24 to 104 atoms): 3,669 to 10,776 s each on 32 vCPUs (AMD EPYC, Intel Xeon).", "single points in VASP, in rev-vdW-DF2, with spin, 3 runs (58 to 128 atoms): 1,788 to 7,068 s each on 32 vCPUs (AMD EPYC, Intel Xeon).", "single points in VASP, in rev-vdW-DF2, optB88-vdW, BEEF-vdW, 2 runs (24 to 36 atoms): 3,354 to 5,434 s each on 16 vCPUs (AMD EPYC).", "search over packings with the learned potential PET-MAD-S and D3 (58 atoms): 419 s on 16 vCPUs (AMD EPYC).", "single points in VASP, with no result as it passed its time limit: 39,604 s on 32 vCPUs (AMD EPYC).", "single points in VASP, in r²SCAN+rVV10 (128 atoms): 15,328 s on 60 vCPUs (AMD EPYC)."]}